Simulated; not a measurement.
{"formula": "Mg3Nb2O8", "space_group": "Cmce", "property": "infrared spectrum", "method": {"name": "r²SCAN, from the harmonic vibrations at Γ and the Born charges", "program": "dft", "known_error": "In our tests of r²SCAN on 200 measured infrared and Raman lines of 41 crystals, half of the frequencies were within 1.6% and nine in ten within 7%, soft ones worst, but no intensity was compared with a measurement."}, "notes": ["By symmetry, the optical modes are 10Ag + 8B1g + 7B2g + 11B3g, seen in Raman spectra alone; 12B1u + 11B2u + 8B3u, seen in infrared spectra alone; and 8Au, seen in neither.", "Only a few kinds of bond are examined in naming a mode's motion, so it may also stretch others.", "The lines are at their harmonic, transverse frequencies. Stability away from Γ wasn't calculated. Intensities are areas, averaged over directions and for a mole of the formula as it's written. A relative one has the largest as 100, and is null where symmetry forbids the line. Brackets give the direction of the field that is absorbed. Only the main shares of the kinetic energy are given.", "The remaining notes are on the crystal's structure and ground state.", "In a wide-gap oxide of Ti, V, Nb, Ta, Mo or W, the gap in r²SCAN is typically 0 to 15% below the measured edge of absorption, by our tests."], "caution": "Some of these results are doubtful; see the notes after them.", "structure": {"cell": {"a": 6.124, "b": 11.861, "c": 8.574}, "sites": [["Mg", "4a", 0, 0, 0], ["Mg", "8e", 0.25, 0.1305, 0.25], ["Nb", "8f", 0, 0.1246, 0.6176], ["O", "8f", 0, 0.0012, 0.2423], ["O", "8f", 0, 0.2434, 0.2322], ["O", "16g", 0.2418, 0.1162, 0.4917]], "relaxed_in": "r²SCAN", "starting_structure": "a guess, made by putting other elements into another crystal's structure, and relaxing or resizing it with learned potentials"}, "values": {"infrared_active_lines": 31, "strongest_line_cm-1": 752, "its_intensity_km_per_mol": 1665, "total_intensity_km_per_mol": 9799, "highest_polar_longitudinal_frequency_cm-1": 891, "lines": [{"frequency_cm-1": 104, "symmetry": "B1g", "relative_intensity": null, "raman_active": true, "kinetic_energy": "Nb 63%, O 34%"}, {"frequency_cm-1": 118, "symmetry": "Ag", "relative_intensity": null, "raman_active": true, "kinetic_energy": "Nb 63%, O 22%, Mg 16%"}, {"frequency_cm-1": 127, "symmetry": "B2g", "relative_intensity": null, "raman_active": true, "kinetic_energy": "Nb 66%, O 32%"}, {"frequency_cm-1": 137, "symmetry": "Au", "relative_intensity": null, "raman_active": false, "kinetic_energy": "Nb 68%, O 25%"}, {"frequency_cm-1": 160, "symmetry": "B2u (∥ b)", "relative_intensity": 0, "raman_active": false, "kinetic_energy": "Nb 69%, O 30%"}, {"frequency_cm-1": 163, "symmetry": "B1u (∥ c)", "relative_intensity": 0, "raman_active": false, "kinetic_energy": "Nb 70%, O 26%"}, {"frequency_cm-1": 169, "symmetry": "B3g", "relative_intensity": null, "raman_active": true, "kinetic_energy": "Nb 77%, O 22%"}, {"frequency_cm-1": 169, "symmetry": "B1g", "relative_intensity": null, "raman_active": true, "kinetic_energy": "Mg 51%, O 42%"}, {"frequency_cm-1": 176, "symmetry": "Ag", "relative_intensity": null, "raman_active": true, "kinetic_energy": "Nb 72%, O 26%"}, {"frequency_cm-1": 176, "symmetry": "B3g", "relative_intensity": null, "raman_active": true, "kinetic_energy": "Nb 75%, O 20%"}, {"frequency_cm-1": 179, "symmetry": "B1u (∥ c)", "relative_intensity": 0, "raman_active": false, "kinetic_energy": "O 45%, Mg 44%"}, {"frequency_cm-1": 194, "symmetry": "B3u (∥ a)", "relative_intensity": 3, "raman_active": false, "kinetic_energy": "Mg 57%, O 42%"}, {"frequency_cm-1": 208, "symmetry": "B2g", "relative_intensity": null, "raman_active": true, "kinetic_energy": "O 68%, Mg 30%"}, {"frequency_cm-1": 210, "symmetry": "B2u (∥ b)", "relative_intensity": 3, "raman_active": false, "kinetic_energy": "O 51%, Mg 37%"}, {"frequency_cm-1": 216, "symmetry": "B3u (∥ a)", "relative_intensity": 0, "raman_active": false, "kinetic_energy": "Mg 46%, O 28%, Nb 26%"}, {"frequency_cm-1": 223, "symmetry": "Au", "relative_intensity": null, "raman_active": false, "kinetic_energy": "Mg 66%, O 34%"}, {"frequency_cm-1": 226, "symmetry": "B1g", "relative_intensity": null, "raman_active": true, "kinetic_energy": "O 51%, Mg 44%"}, {"frequency_cm-1": 232, "symmetry": "B1u (∥ c)", "relative_intensity": 0, "raman_active": false, "kinetic_energy": "O 53%, Mg 25%, Nb 21%"}, {"frequency_cm-1": 246, "symmetry": "B3g", "relative_intensity": null, "raman_active": true, "kinetic_energy": "O 88%"}, {"frequency_cm-1": 246, "symmetry": "Ag", "relative_intensity": null, "raman_active": true, "kinetic_energy": "O 78%"}, {"frequency_cm-1": 251, "symmetry": "B2u (∥ b)", "relative_intensity": 0, "raman_active": false, "kinetic_energy": "O 45%, Mg 36%, Nb 20%"}, {"frequency_cm-1": 259, "symmetry": "B1g", "relative_intensity": null, "raman_active": true, "kinetic_energy": "O 91%"}, {"frequency_cm-1": 263, "symmetry": "B2g", "relative_intensity": null, "raman_active": true, "kinetic_energy": "O 74%, Mg 22%"}, {"frequency_cm-1": 278, "symmetry": "B1u (∥ c)", "relative_intensity": 7, "raman_active": false, "kinetic_energy": "O 76%, Mg 18%"}, {"frequency_cm-1": 279, "symmetry": "B3u (∥ a)", "relative_intensity": 9, "raman_active": false, "kinetic_energy": "O 89%"}, {"frequency_cm-1": 286, "symmetry": "Au", "relative_intensity": null, "raman_active": false, "kinetic_energy": "O 83%, Mg 16%"}, {"frequency_cm-1": 289, "symmetry": "B3g", "relative_intensity": null, "raman_active": true, "kinetic_energy": "Mg 53%, O 43%"}, {"frequency_cm-1": 305, "symmetry": "B2u (∥ b)", "relative_intensity": 12, "raman_active": false, "kinetic_energy": "O 49%, Mg 47%"}, {"frequency_cm-1": 309, "symmetry": "B1u (∥ c)", "relative_intensity": 1, "raman_active": false, "kinetic_energy": "Mg 55%, O 40%"}, {"frequency_cm-1": 311, "symmetry": "B1g", "relative_intensity": null, "raman_active": true, "kinetic_energy": "O 84%"}, {"frequency_cm-1": 312, "symmetry": "B2g", "relative_intensity": null, "raman_active": true, "kinetic_energy": "O 58%, Mg 40%"}, {"frequency_cm-1": 312, "symmetry": "Au", "relative_intensity": null, "raman_active": false, "kinetic_energy": "Mg 59%, O 33%"}, {"frequency_cm-1": 315, "symmetry": "B3u (∥ a)", "relative_intensity": 8, "raman_active": false, "kinetic_energy": "O 69%, Mg 31%"}, {"frequency_cm-1": 319, "symmetry": "Ag", "relative_intensity": null, "raman_active": true, "kinetic_energy": "O 96%"}, {"frequency_cm-1": 332, "symmetry": "B2u (∥ b)", "relative_intensity": 8, "raman_active": false, "kinetic_energy": "O 50%, Mg 49%"}, {"frequency_cm-1": 348, "symmetry": "Ag", "relative_intensity": null, "raman_active": true, "kinetic_energy": "Mg 57%, O 39%"}, {"frequency_cm-1": 351, "symmetry": "B3g", "relative_intensity": null, "raman_active": true, "kinetic_energy": "O 77%, Mg 22%"}, {"frequency_cm-1": 358, "symmetry": "B3u (∥ a)", "relative_intensity": 32, "raman_active": false, "kinetic_energy": "Mg 80%, O 18%"}, {"frequency_cm-1": 362, "symmetry": "B2u (∥ b)", "relative_intensity": 68, "raman_active": false, "kinetic_energy": "Mg 68%, O 31%"}, {"frequency_cm-1": 371, "symmetry": "B1g", "relative_intensity": null, "raman_active": true, "kinetic_energy": "O 56%, Mg 41%"}, {"frequency_cm-1": 372, "symmetry": "B1u (∥ c)", "relative_intensity": 12, "raman_active": false, "kinetic_energy": "Mg 80%, O 19%"}, {"frequency_cm-1": 374, "symmetry": "Au", "relative_intensity": null, "raman_active": false, "kinetic_energy": "O 56%, Mg 43%"}, {"frequency_cm-1": 378, "symmetry": "B1u (∥ c)", "relative_intensity": 57, "raman_active": false, "kinetic_energy": "Mg 56%, O 43%"}, {"frequency_cm-1": 396, "symmetry": "B3u (∥ a)", "relative_intensity": 8, "raman_active": false, "kinetic_energy": "O 76%, Mg 24%"}, {"frequency_cm-1": 402, "symmetry": "B3g", "relative_intensity": null, "raman_active": true, "kinetic_energy": "Mg 54%, O 45%"}, {"frequency_cm-1": 408, "symmetry": "Ag", "relative_intensity": null, "raman_active": true, "kinetic_energy": "O 89%"}, {"frequency_cm-1": 408, "symmetry": "B3g", "relative_intensity": null, "raman_active": true, "kinetic_energy": "O 53%, Mg 45%"}, {"frequency_cm-1": 409, "symmetry": "B1g", "relative_intensity": null, "raman_active": true, "kinetic_energy": "O 62%, Mg 38%"}, {"frequency_cm-1": 411, "symmetry": "B3u (∥ a)", "relative_intensity": 24, "raman_active": false, "kinetic_energy": "O 66%, Mg 34%"}, {"frequency_cm-1": 415, "symmetry": "B2u (∥ b)", "relative_intensity": 2, "raman_active": false, "kinetic_energy": "O 91%"}, {"frequency_cm-1": 416, "symmetry": "B1u (∥ c)", "relative_intensity": 0, "raman_active": false, "kinetic_energy": "Mg 74%, O 26%"}, {"frequency_cm-1": 417, "symmetry": "Au", "relative_intensity": null, "raman_active": false, "kinetic_energy": "O 99%"}, {"frequency_cm-1": 437, "symmetry": "B2g", "relative_intensity": null, "raman_active": true, "kinetic_energy": "O 95%"}, {"frequency_cm-1": 441, "symmetry": "B2u (∥ b)", "relative_intensity": 0, "raman_active": false, "kinetic_energy": "O 59%, Mg 38%"}, {"frequency_cm-1": 450, "symmetry": "Ag", "relative_intensity": null, "raman_active": true, "kinetic_energy": "O 95%"}, {"frequency_cm-1": 453, "symmetry": "B2g", "relative_intensity": null, "raman_active": true, "kinetic_energy": "O 94%"}, {"frequency_cm-1": 453, "symmetry": "B3g", "relative_intensity": null, "raman_active": true, "kinetic_energy": "O 91%"}, {"frequency_cm-1": 457, "symmetry": "B1u (∥ c)", "relative_intensity": 0, "raman_active": false, "kinetic_energy": "O 79%, Mg 21%"}, {"frequency_cm-1": 467, "symmetry": "Au", "relative_intensity": null, "raman_active": false, "kinetic_energy": "O 92%"}, {"frequency_cm-1": 650, "symmetry": "Ag", "relative_intensity": null, "raman_active": true, "kinetic_energy": "O 77%, Nb 21%", "motion": "stretches Nb–O"}, {"frequency_cm-1": 651, "symmetry": "B1u (∥ c)", "relative_intensity": 89, "raman_active": false, "kinetic_energy": "O 78%, Nb 20%", "motion": "stretches Nb–O"}, {"frequency_cm-1": 666, "symmetry": "B2u (∥ b)", "relative_intensity": 89, "raman_active": false, "kinetic_energy": "O 79%, Nb 19%", "motion": "stretches Nb–O"}, {"frequency_cm-1": 712, "symmetry": "B3g", "relative_intensity": null, "raman_active": true, "kinetic_energy": "O 84%", "motion": "stretches Nb–O"}, {"frequency_cm-1": 737, "symmetry": "B1g", "relative_intensity": null, "raman_active": true, "kinetic_energy": "O 80%, Nb 20%", "motion": "stretches Nb–O"}, {"frequency_cm-1": 749, "symmetry": "B2g", "relative_intensity": null, "raman_active": true, "kinetic_energy": "O 80%, Nb 20%", "motion": "stretches Nb–O"}, {"frequency_cm-1": 751, "symmetry": "Ag", "relative_intensity": null, "raman_active": true, "kinetic_energy": "O 79%, Nb 20%", "motion": "stretches Nb–O"}, {"frequency_cm-1": 752, "symmetry": "B3u (∥ a)", "relative_intensity": 100, "raman_active": false, "kinetic_energy": "O 80%, Nb 20%", "motion": "stretches Nb–O"}, {"frequency_cm-1": 765, "symmetry": "Au", "relative_intensity": null, "raman_active": false, "kinetic_energy": "O 79%, Nb 20%", "motion": "stretches Nb–O"}, {"frequency_cm-1": 770, "symmetry": "B1u (∥ c)", "relative_intensity": 26, "raman_active": false, "kinetic_energy": "O 83%, Nb 16%", "motion": "stretches Nb–O"}, {"frequency_cm-1": 798, "symmetry": "B3g", "relative_intensity": null, "raman_active": true, "kinetic_energy": "O 80%, Nb 18%", "motion": "stretches Nb–O"}, {"frequency_cm-1": 826, "symmetry": "B2u (∥ b)", "relative_intensity": 18, "raman_active": false, "kinetic_energy": "O 91%", "motion": "stretches Nb–O"}, {"frequency_cm-1": 851, "symmetry": "B1u (∥ c)", "relative_intensity": 10, "raman_active": false, "kinetic_energy": "O 98%", "motion": "stretches Nb–O"}, {"frequency_cm-1": 854, "symmetry": "B3g", "relative_intensity": null, "raman_active": true, "kinetic_energy": "O 97%", "motion": "stretches Nb–O"}, {"frequency_cm-1": 863, "symmetry": "Ag", "relative_intensity": null, "raman_active": true, "kinetic_energy": "O 99%", "motion": "stretches Nb–O"}, {"frequency_cm-1": 872, "symmetry": "B2u (∥ b)", "relative_intensity": 0, "raman_active": false, "kinetic_energy": "O 91%", "motion": "stretches Nb–O"}]}, "ground_state": {"method": "r²SCAN", "program": "dft", "energy_above_hull_meV_per_atom": 46, "magnetic_order": "none"}, "notes_on_the_results": {"notes": ["The second strongest line, at 651 cm⁻¹, is 89% as strong as the strongest, so a small error could make them change places.", "The Born charges, as means over directions and each element's atoms, are 2.42 for Mg, 4.04 for Nb and −1.92 for O. A line's dipole needn't follow from the mean Born charges, since their principal values run from 1.61 to 3.00 for Mg and from −3.32 to −1.12 for O."]}, "run_times": {"this_property": ["r²SCAN DFPT Γ-point phonons, permittivity and Born charges with their ground state (26 atoms, 45 k-points, further k-points of its own for the field's response): 55 s on 16 vCPUs (AMD EPYC)."]}}